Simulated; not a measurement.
{"formula": "FeCo2Pt6", "space_group": "Fmmm", "property": "plasma frequency and Fermi velocity", "method": {"name": "r²SCAN", "program": "The DFT code and BoltzTraP2 26.3.1", "known_error": "In our tests on 28 metals, its plasma frequencies missed the measured ones by 13% in the median and were mostly too high, most of all in the magnets Fe and FeSn, at 1.7 and 2.6 times the measured."}, "notes": ["BoltzTraP2 interpolated the bands from 790 irreducible k-points. The sums over the Fermi surface are at 300 K, without spin–orbit coupling. The plasma frequency is Drude's, unscreened. All electrons are taken to have one mean free path λ, which isn't calculated. Correlations that make electrons heavier are left out.", "These are the figures of the magnetic order that is given, and can change much with that order.", "The remaining notes are on the crystal's structure and ground state.", "r²SCAN can give a metal moments that are too large, or that the real one lacks, and can choose the wrong order."], "values": {"plasma_frequency_eV": 6.39, "rms_fermi_velocity_1e5_m_per_s": 7.09, "resistivity_times_mean_free_path_1e-16_ohm_m2": 9.54, "lowest_plasma_frequency_eV": 5.19, "highest_plasma_frequency_eV": 6.93, "resistivity_times_mean_free_path_along_best_axis_1e-16_ohm_m2": 7.82, "resistivity_times_mean_free_path_along_worst_axis_1e-16_ohm_m2": 14.8, "spin_polarisation_of_current_percent": 43}, "structure": {"cell": {"a": 3.854, "b": 11.452, "c": 11.562}, "sites": [["Fe", "4a", 0, 0, 0], ["Co", "8i", 0, 0, 0.334], ["Pt", "8h", 0, 0.3421, 0], ["Pt", "16m", 0, 0.1577, 0.167]], "relaxed_in": "r²SCAN", "starting_structure": "a guess, made by putting other elements into another crystal's structure, and relaxing or resizing it with learned potentials"}, "ground_state": {"method": "r²SCAN", "program": "dft", "energy_above_hull_meV_per_atom": 0, "magnetic_order": "ferromagnetic"}, "notes_on_the_results": {"notes": ["The plasma frequency is 6.93 eV along a, 6.91 along c and 5.19 along b, with a root mean square of 6.39.", "The resistivity times λ is 7.82 × 10⁻¹⁶ Ω m² along a, 8.40 along c and 14.8 along b, with a harmonic mean of 9.54.", "The mean plasma frequency is 5.40 eV for the majority spin and 3.42 eV for the minority spin, which add in squares. In these sums the two spins have 0.17 and 0.27 states per eV and atom, with root-mean-square velocities of 9.57 and 4.86 × 10⁵ m/s. With one relaxation time, the current's spin polarisation is 43%, in favour of the majority spin."]}, "run_times": {"this_property": ["r²SCAN single point with band energies, 6 runs (9 atoms, 1,296 k-points, spin-polarised): from 38 s (bands at 121 k-points) to 89 s (bands at 395 k-points) on 16 vCPUs, summing to 5.3 min.", "BoltzTraP2, band interpolation and Boltzmann transport, 3 runs (9 atoms, 16 bands): from 32 s (259 irreducible k-points) to 36 s (121 irreducible k-points) on 4 vCPUs (AMD EPYC), summing to 1.7 min.", "Together these used 92 vCPU-minutes."]}}